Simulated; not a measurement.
{"series": "Reactions with SiH4 in the gas: silylation, by its H–SiH3, at a precursor's Br", "what_changes": "the precursor, which may be a fragment of one or the product of its earlier exchanges, and may never have been made", "about": "These values are gathered from the members' own records, and the series may have further members that aren't given here. A pair of members is compared in the methods that have both. The methods disagree on it if two put it in opposite orders, each by more than any stated margin, and it's otherwise too close to tell if one is within that margin. Signs are counted likewise. A percentage is null where the mean size is within the margin. Agreement between methods doesn't show that they're right.", "quantities": [{"quantity": "the reaction's enthalpy at 298 K, in kJ/mol", "methods_and_checks": ["Single points in def2-TZVPD in PySCF, on ωB97X-D3(BJ) structures (or in a few cases ωB97X-V's) that the learned potential OrbMol-v2 proposed, with harmonic thermal terms. Each is one reaction of free molecules in the gas, which was listed by rule, and the pair may react faster in another way. Against measurements on small molecules, ωB97M-V missed three of our five marks. Its reaction enthalpies are off by 7 kJ/mol on average (8%) in 27 cases with no transition metal, which passed, and by 20 (24%) in 14 with one, which missed. Its 16 rates of abstraction are off threefold on average, which passed. Its 12 other rates are off twentyfold, and their changes between like cases by 106%, which missed. The worst are its only two of transition metals: Ti(NMe2)4 with NH3 is ten million times too slow, for no known reason, and Fe(CO)4 with H2, which changes spin, 20,000 times too fast. Its 20 activation energies are off by 7 kJ/mol (42%), which missed. In that order CCSD(T), which lacks that Ti case, is off by 6%, 16%, elevenfold, eightfold and 21%. Four more cases have no calculated rate. Nearly all the rates are of silanes and germanes, and none is of Mo, W, Ru, Rh or Ir, nor of an exchange between centres, a silylation, an addition to an oxo or a transfer of O."], "members": [{"member": "BBr3 + SiH4 → BBr2SiH3 + HBr", "ωB97M-V": 78.7, "PW6B95-D3(BJ)": 77.3, "PBE0-D3(BJ)": 72.5, "r²SCAN-D4": 77.5}, {"member": "MoBr4 + SiH4 → Mo(SiH3)Br3 + HBr (MoBr4 as a triplet) (Mo(SiH3)Br3 as a triplet)", "ωB97M-V": 84.8, "PW6B95-D3(BJ)": 94.0, "PBE0-D3(BJ)": 86.8, "r²SCAN-D4": 99.0}, {"member": "MoO2Br2 + SiH4 → MoO2(SiH3)Br + HBr", "note": "Its own record has doubts.", "ωB97M-V": 110.5, "PW6B95-D3(BJ)": 116.3, "PBE0-D3(BJ)": 111.8, "r²SCAN-D4": 126.4}, {"member": "NbBr5 + SiH4 → Nb(SiH3)Br4 + HBr", "ωB97M-V": 78.1, "PW6B95-D3(BJ)": 89.4, "PBE0-D3(BJ)": 83.5, "r²SCAN-D4": 101.9}, {"member": "ScBr3 + SiH4 → Sc(SiH3)Br2 + HBr", "ωB97M-V": 221.0, "PW6B95-D3(BJ)": 221.4, "PBE0-D3(BJ)": 214.1, "r²SCAN-D4": 226.9}, {"member": "SiBr4 + SiH4 → SiH3SiBr3 + HBr", "ωB97M-V": 77.1, "PW6B95-D3(BJ)": 71.3, "PBE0-D3(BJ)": 63.8, "r²SCAN-D4": 70.8}, {"member": "TaBr5 + SiH4 → Ta(SiH3)Br4 + HBr", "ωB97M-V": 108.8, "PW6B95-D3(BJ)": 114.0, "PBE0-D3(BJ)": 106.8, "r²SCAN-D4": 120.1}, {"member": "TiBr4 + SiH4 → Ti(SiH3)Br3 + HBr", "ωB97M-V": 144.8, "PW6B95-D3(BJ)": 157.1, "PBE0-D3(BJ)": 153.5, "r²SCAN-D4": 174.0}, {"member": "WBr5 + SiH4 → W(SiH3)Br4 + HBr", "note": "Its own record has doubts.", "ωB97M-V": 60.2, "PW6B95-D3(BJ)": 69.2, "PBE0-D3(BJ)": 62.6, "r²SCAN-D4": 76.9}], "agreement": {"margin": 4.0, "all methods": {"on_each_member's_sign": {"agree": 9, "disagree": 0}, "on_each_pair's_order": {"agree": 29, "disagree": 1, "too_close_to_tell": 6}}, "PW6B95-D3(BJ) against ωB97M-V": {"on_each_member's_sign": {"agree": 9, "disagree": 0}, "on_each_pair's_order": {"agree": 31, "disagree": 0, "too_close_to_tell": 5}, "mean_difference": 5.11, "mean_absolute_difference_as_percent_of_the_mean_size": 6.3, "mean_absolute_difference_in_changes_between_members_as_percent_of_their_mean_size": 14.0}, "PBE0-D3(BJ) against ωB97M-V": {"on_each_member's_sign": {"agree": 9, "disagree": 0}, "on_each_pair's_order": {"agree": 30, "disagree": 0, "too_close_to_tell": 6}, "mean_difference": -0.956, "mean_absolute_difference_as_percent_of_the_mean_size": 5.0, "mean_absolute_difference_in_changes_between_members_as_percent_of_their_mean_size": 15.5}, "r²SCAN-D4 against ωB97M-V": {"on_each_member's_sign": {"agree": 9, "disagree": 0}, "on_each_pair's_order": {"agree": 29, "disagree": 1, "too_close_to_tell": 6}, "mean_difference": 12.2, "mean_absolute_difference_as_percent_of_the_mean_size": 12.9, "mean_absolute_difference_in_changes_between_members_as_percent_of_their_mean_size": 25.8}}}, {"quantity": "the enthalpy of the fastest path's highest saddle over the free reactants at 298 K, in kJ/mol", "methods_and_checks": ["Single points in def2-TZVPD in PySCF, on ωB97X-D3(BJ) structures (or in a few cases ωB97X-V's) that the learned potential OrbMol-v2 proposed, with harmonic thermal terms. Each is one reaction of free molecules in the gas, which was listed by rule, and the pair may react faster in another way. Against measurements on small molecules, ωB97M-V missed three of our five marks. Its reaction enthalpies are off by 7 kJ/mol on average (8%) in 27 cases with no transition metal, which passed, and by 20 (24%) in 14 with one, which missed. Its 16 rates of abstraction are off threefold on average, which passed. Its 12 other rates are off twentyfold, and their changes between like cases by 106%, which missed. The worst are its only two of transition metals: Ti(NMe2)4 with NH3 is ten million times too slow, for no known reason, and Fe(CO)4 with H2, which changes spin, 20,000 times too fast. Its 20 activation energies are off by 7 kJ/mol (42%), which missed. In that order CCSD(T), which lacks that Ti case, is off by 6%, 16%, elevenfold, eightfold and 21%. Four more cases have no calculated rate. Nearly all the rates are of silanes and germanes, and none is of Mo, W, Ru, Rh or Ir, nor of an exchange between centres, a silylation, an addition to an oxo or a transfer of O."], "members": [{"member": "BBr3 + SiH4 → BBr2SiH3 + HBr", "ωB97M-V": 154.8, "PW6B95-D3(BJ)": 143.3, "PBE0-D3(BJ)": 125.7, "r²SCAN-D4": 129.4}, {"member": "MoBr4 + SiH4 → Mo(SiH3)Br3 + HBr (MoBr4 as a triplet) (Mo(SiH3)Br3 as a triplet)", "ωB97M-V": 128.6, "PW6B95-D3(BJ)": 119.1, "PBE0-D3(BJ)": 104.7, "r²SCAN-D4": 113.5}, {"member": "MoO2Br2 + SiH4 → MoO2(SiH3)Br + HBr", "note": "Its own record has doubts.", "ωB97M-V": 163.8, "PW6B95-D3(BJ)": 157.1, "PBE0-D3(BJ)": 144.6, "r²SCAN-D4": 154.3}, {"member": "NbBr5 + SiH4 → Nb(SiH3)Br4 + HBr", "ωB97M-V": 107.1, "PW6B95-D3(BJ)": 101.8, "PBE0-D3(BJ)": 93.6, "r²SCAN-D4": 109.2}, {"member": "SiBr4 + SiH4 → SiH3SiBr3 + HBr", "ωB97M-V": 254.2, "PW6B95-D3(BJ)": 234.3, "PBE0-D3(BJ)": 221.5, "r²SCAN-D4": 226.2}, {"member": "TaBr5 + SiH4 → Ta(SiH3)Br4 + HBr", "ωB97M-V": 132.5, "PW6B95-D3(BJ)": 125.8, "PBE0-D3(BJ)": 117.9, "r²SCAN-D4": 131.7}, {"member": "TiBr4 + SiH4 → Ti(SiH3)Br3 + HBr", "ωB97M-V": 187.7, "PW6B95-D3(BJ)": 181.6, "PBE0-D3(BJ)": 170.1, "r²SCAN-D4": 186.2}, {"member": "WBr5 + SiH4 → W(SiH3)Br4 + HBr", "note": "Its own record has doubts.", "ωB97M-V": 93.2, "PW6B95-D3(BJ)": 89.1, "PBE0-D3(BJ)": 81.3, "r²SCAN-D4": 95.9}], "agreement": {"margin": 4.0, "all methods": {"on_each_member's_sign": {"agree": 8, "disagree": 0}, "on_each_pair's_order": {"agree": 26, "disagree": 0, "too_close_to_tell": 2}}, "PW6B95-D3(BJ) against ωB97M-V": {"on_each_member's_sign": {"agree": 8, "disagree": 0}, "on_each_pair's_order": {"agree": 27, "disagree": 0, "too_close_to_tell": 1}, "mean_difference": -8.72, "mean_absolute_difference_as_percent_of_the_mean_size": 5.7, "mean_absolute_difference_in_changes_between_members_as_percent_of_their_mean_size": 9.2}, "PBE0-D3(BJ) against ωB97M-V": {"on_each_member's_sign": {"agree": 8, "disagree": 0}, "on_each_pair's_order": {"agree": 27, "disagree": 0, "too_close_to_tell": 1}, "mean_difference": -20.3, "mean_absolute_difference_as_percent_of_the_mean_size": 13.3, "mean_absolute_difference_in_changes_between_members_as_percent_of_their_mean_size": 15.3}, "r²SCAN-D4 against ωB97M-V": {"on_each_member's_sign": {"agree": 8, "disagree": 0}, "on_each_pair's_order": {"agree": 26, "disagree": 0, "too_close_to_tell": 2}, "mean_difference": -9.44, "mean_absolute_difference_as_percent_of_the_mean_size": 7.0, "mean_absolute_difference_in_changes_between_members_as_percent_of_their_mean_size": 24.3}}}]}